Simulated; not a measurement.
{"formula": "SnPTe3", "space_group": "Pc", "property": "orbital make-up of the electronic states", "method": {"name": "r²SCAN+rVV10, with Löwdin's projections of the states", "program": "our DFT code", "known_error": "In our tests on 61 crystals, our DFT code and VASP agreed within 0.05 eV on a centre and 1 point on a share nine times in ten, but another choice of orbitals often changes a share by 10 to 60% of itself, and typically moves a centre by 0.1 eV, or by 0.3 for an early metal's d and 0.7 for a metal's p."}, "notes": ["Our DFT code projects the states on free atoms' orbitals, made orthogonal by Löwdin's method, and our own script averages over energy, so counts and shares are approximate.", "A shell's centre is the mean energy of the middle 80% of its filled states, over all its element's atoms, and its marks are the means around their 10% and 90% points. Its count includes its share of the bonds, so a formally empty shell has one too.", "Energies are from the valence-band top, and states are counted down to −17 eV. A shell may have gaps between its marks, so its centre is a mean and needn't be a level. Weight in a distant band can pull a mark far out, and the centre too.", "The shares of the highest filled and the lowest empty state are means over any states that are degenerate with them. Those within 0.3 eV can differ, since a flatter band nearby can outweigh that state.", "The rest of the states lies in shells that aren't named, such as most elements' outer s, or in no orbital, as between the atoms.", "These states are calculated without spin–orbit coupling, which would split Sn 5p and Te 5p.", "The remaining notes are on the crystal's structure and ground state.", "Without spin–orbit coupling, a narrow gap in r²SCAN+rVV10 of a compound of Sb, Te, Hg or Tl can be too wide as well as too narrow."], "caution": "The crystal's structure or ground state is in some doubt; see the notes after the results.", "structure": {"cell": {"a": 7.403, "b": 8.181, "c": 12.615, "beta": 124.61}, "sites": [["Sn", "2a", 0, 0.1383, 0], ["Sn", "2a", 0.4657, 0.3499, 0.5019], ["P", "2a", 0.0749, 0.346, 0.6428], ["P", "2a", 0.3149, 0.1483, 0.7675], ["Te", "2a", 0.0868, 0.072, 0.2613], ["Te", "2a", 0.3207, 0.4476, 0.1514], ["Te", "2a", 0.4723, 0.0354, 0.6531], ["Te", "2a", 0.5781, 0.272, 0.9808], ["Te", "2a", 0.8036, 0.2177, 0.4332], ["Te", "2a", 0.9006, 0.4521, 0.7472]], "relaxed_in": "r²SCAN+rVV10", "starting_structure": "a guess, made by putting other elements into another crystal's structure, and relaxing or resizing it with learned potentials"}, "values": {"filled_shells": {"Sn 5s": {"electrons_per_atom": 1.9, "centre_eV": -5.79, "lower_mark_eV": -8.6, "upper_mark_eV": -0.8}, "Sn 5p": {"electrons_per_atom": 1.9, "centre_eV": -3.27, "lower_mark_eV": -9.9, "upper_mark_eV": -1.2}, "P 3p": {"electrons_per_atom": 3.2, "centre_eV": -5.73, "lower_mark_eV": -11.5, "upper_mark_eV": -2.3}, "Te 5s": {"electrons_per_atom": 1.9, "centre_eV": -10.77, "lower_mark_eV": -12.9, "upper_mark_eV": -5.8}, "Te 5p": {"electrons_per_atom": 4.2, "centre_eV": -2.42, "lower_mark_eV": -6.1, "upper_mark_eV": -0.5}}, "shares_within_0.3_eV_of_the_valence_band_top_percent": {"Te 5p": 79, "Sn 5s": 11, "Sn 5p": 4, "P 3p": 2, "Te 5s": 1, "the rest": 3}, "shares_within_0.3_eV_of_the_conduction_band_bottom_percent": {"Te 5p": 51, "Sn 5p": 16, "P 3p": 10, "Te 5s": 3, "Sn 5s": 1, "the rest": 20}, "shares_of_the_highest_filled_state_percent": {"Te 5p": 76, "Sn 5s": 15, "Sn 5p": 4, "P 3p": 1, "Te 5s": 1, "the rest": 3}, "shares_of_the_lowest_empty_state_percent": {"Te 5p": 43, "Sn 5p": 26, "P 3p": 10, "Te 5s": 2, "the rest": 18}}, "ground_state": {"method": "r²SCAN+rVV10", "program": "our DFT code", "energy_above_hull_meV_per_atom": 75, "magnetic_order": "none"}, "notes_on_the_results": {"notes": ["The remaining notes are on the crystal's structure and ground state.", "Learned potentials relaxed some other structures of this formula and put them higher, and DFT didn't calculate them, so one may still be lower."]}, "run_times": {"this_property": ["Our DFT code, r²SCAN+rVV10 single point with density of states (20 atoms, 48 k-points, 336-point k-mesh for the density of states): 3.0 min on 16 vCPUs (AMD EPYC)."]}}